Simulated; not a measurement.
{"series": "Adsorption of fluorinating gases on Si(100)-(2×1), with one Cl on each dimer atom", "what_changes": "the gas", "about": "These values are gathered from the members' own records, and the series may have further members that aren't given here. A pair of members is compared in the methods that have both. The methods disagree on it if two put it in opposite orders, each by more than any stated margin, and it's otherwise too close to tell if one is within that margin. Signs are counted likewise. A percentage is null where the mean size is within the margin. Agreement between methods doesn't show that they're right.", "quantities": [{"quantity": "adsorption energy, in eV", "methods_and_checks": ["Plane-wave PAW DFT, with one adsorbate in a periodic slab's cell. A learned potential proposed the poses, r²SCAN+rVV10 relaxed the best, and the other functionals took its lowest structure, which they relaxed again on metals and left as it was elsewhere, so another form may be lower in them. Each value is for the lowest structure found in which the adsorbate stays whole, counted from the clean slab and the free adsorbate, and is negative for binding. A member that reacted in every start, or in effect in its lowest structure, is missing. Reactions weren't searched for and no barrier was calculated, so a member with no remark on a lower product may be only metastable too. Members can also differ in their cell, as each one's coverage shows, and unlike surfaces in their slab's thickness and in how fully they're ended."], "members": [{"member": "HF", "note": "0.8 per nm²; hydrogen-bonded, reaching below the outermost atoms; its class is unchecked against measurements", "r²SCAN+rVV10": -0.3, "rev-vdW-DF2": -0.21, "RPBE-D3": -0.07, "HSE06-D3": -0.17, "ωB97M-V": -0.3}, {"member": "F2", "note": "0.8 per nm²; no bond to the surface; the search also met a lower product of a reaction, at -6.95 eV in r²SCAN+rVV10; its class is unchecked against measurements", "r²SCAN+rVV10": -0.13, "rev-vdW-DF2": -0.12, "RPBE-D3": -0.06, "HSE06-D3": -0.03, "ωB97M-V": -0.06}, {"member": "NF3", "note": "0.8 per nm²; no bond to the surface; the search also met a lower product of a reaction, at -9.54 eV in r²SCAN+rVV10; its class is unchecked against measurements", "r²SCAN+rVV10": -0.16, "rev-vdW-DF2": -0.12, "RPBE-D3": -0.07, "HSE06-D3": -0.11, "ωB97M-V": -0.16}, {"member": "SF4", "note": "0.8 per nm²; no bond to the surface; the search also met a lower product of a reaction, at -2.54 eV in r²SCAN+rVV10; its class is unchecked against measurements", "r²SCAN+rVV10": -0.24, "rev-vdW-DF2": -0.19, "RPBE-D3": -0.17, "HSE06-D3": -0.22, "ωB97M-V": -0.24}, {"member": "SF6", "note": "0.8 per nm²; no bond to the surface; its class is unchecked against measurements", "r²SCAN+rVV10": -0.19, "rev-vdW-DF2": -0.14, "RPBE-D3": -0.13, "HSE06-D3": -0.17, "ωB97M-V": -0.19}, {"member": "ClF3", "note": "0.8 per nm²; no bond to the surface; the search also met a lower product of a reaction, at -10.55 eV in r²SCAN+rVV10; its class is unchecked against measurements", "r²SCAN+rVV10": -0.24, "rev-vdW-DF2": -0.18, "RPBE-D3": -0.13, "HSE06-D3": -0.18, "ωB97M-V": -0.22}, {"member": "XeF2", "note": "0.8 per nm²; no bond to the surface; the search also met a lower product of a reaction, at -6.37 eV in r²SCAN+rVV10; its class is unchecked against measurements", "r²SCAN+rVV10": -0.29, "rev-vdW-DF2": -0.19, "RPBE-D3": 0.0, "HSE06-D3": -0.22, "ωB97M-V": -0.39}], "agreement": {"margin": 0.05, "all methods": {"on_each_member's_sign": {"agree": 5, "disagree": 0, "too_close_to_tell": 2}, "on_each_pair's_order": {"agree": 4, "disagree": 9, "too_close_to_tell": 8}}, "rev-vdW-DF2 against r²SCAN+rVV10": {"on_each_member's_sign": {"agree": 7, "disagree": 0}, "on_each_pair's_order": {"agree": 9, "disagree": 0, "too_close_to_tell": 12}, "mean_difference": 0.0571, "mean_absolute_difference_as_percent_of_the_mean_size": 25.8, "mean_absolute_difference_in_changes_between_members_as_percent_of_their_mean_size": 46.3}, "RPBE-D3 against r²SCAN+rVV10": {"on_each_member's_sign": {"agree": 6, "disagree": 0, "too_close_to_tell": 1}, "on_each_pair's_order": {"agree": 5, "disagree": 6, "too_close_to_tell": 10}, "mean_difference": 0.131, "mean_absolute_difference_as_percent_of_the_mean_size": 59.4, "mean_absolute_difference_in_changes_between_members_as_percent_of_their_mean_size": 128.0}, "HSE06-D3 against r²SCAN+rVV10": {"on_each_member's_sign": {"agree": 6, "disagree": 0, "too_close_to_tell": 1}, "on_each_pair's_order": {"agree": 9, "disagree": 0, "too_close_to_tell": 12}, "mean_difference": 0.0643, "mean_absolute_difference_as_percent_of_the_mean_size": 29.0, "mean_absolute_difference_in_changes_between_members_as_percent_of_their_mean_size": 62.2}, "ωB97M-V against r²SCAN+rVV10": {"on_each_member's_sign": {"agree": 7, "disagree": 0}, "on_each_pair's_order": {"agree": 13, "disagree": 0, "too_close_to_tell": 8}, "mean_difference": -0.00143, "mean_absolute_difference_as_percent_of_the_mean_size": 12.3, "mean_absolute_difference_in_changes_between_members_as_percent_of_their_mean_size": 67.1}}}]}